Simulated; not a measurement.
{"material": "Pmn2₁ Cu₂MgSiSe₄(010) on I4/mmm Sr₂TiO₄(110)", "family": "junctions of semiconductors and insulators", "design": {"substrate": "Sr2TiO4", "film": "Cu2MgSiSe4", "fit": 1}, "method": "One abrupt interface between two stoichiometric slabs in vacuum, at 0 K, with the film strained to the substrate. Indices are on the axes of each space group's standard setting. Each crystal was relaxed beforehand in r²SCAN+rVV10 in VASP. The learned potential PET-MAD ranked its faces and endings, and with D3 chose the arrangement, and but for magnetic metals and some other magnets set the film's thinning and inner displacements and each slab's far face, which DFT holds as they are. r²SCAN+rVV10 in our DFT code (PAW, 480 eV, dipole correction) relaxed up to 6 Å on each side of the interface, and the same atoms of each slab alone, for up to three pairs of endings. The values are those of the pair with the highest work of separation less the cost of its two cuts, which is the potential's less what the bare slabs gain in DFT. Band edges are those of the unstrained bulk crystals in HSE06, plus any spin–orbit shift from r²SCAN in VASP, lined up by the atoms' potentials in each slab's middle, and followed to the interface along any field there.", "check_against_measurements": {"summary": "The valence offsets were compared with published measurements on 103 pairs, whatever face was measured, and the conduction offsets on 40, many of them derived from measured gaps. They were 0.91 and 0.93 eV off (root mean square). Half of the valence offsets were within 0.38 eV, but 19 missed by over 1 eV, and the worst by 3.9 eV. Sorted afterwards, those with a face that is said to be made neutral by a partly filled plane, or with a warning of a field, did no better than predicting no change, and those with a gap of over 6 eV were about 1.2 eV off. The work and the dipole are unchecked. About a fifth of the library was added after this comparison: most of its magnets, ordered alloys and semimetals, every crystal of over 24 atoms, and those with Pr, Nd or a noble gas.", "properties": {"valence offset": {"bar": "missed, with a mean error in a change of 0.92 eV, against a bar of 0.35 and 1.76 for predicting no change", "least_change_taken_as_resolved": "0.95 eV"}, "conduction offset": {"bar": "missed, with a mean error in a change of 0.70 eV, against a bar of 0.35 and 1.42 for predicting no change", "least_change_taken_as_resolved": "0.95 eV"}}}, "known_limit": "Our DFT code often warns that a k-mesh, which is shifted off Γ, lacks the crystal's symmetry. For 107 bulk crystals with that warning, the HSE06 gaps were within 0.1 eV of VASP's. Its effect on the slabs is untested.", "warnings": ["Nothing tests how far the two crystals would react in time, or whether this interface could be grown. Other faces, endings or oxygen contents can give very different values."], "caution": "Some of these results are doubtful; see the notes after them.", "substrate": {"formula": "Sr2TiO4", "space_group": "I4/mmm", "lattice_lengths_A": [3.881, 3.881, 12.579], "face": "(110)", "cells_in_the_ending": 1, "outer_planes_before_relaxing": "O, Sr₂TiO₂ at 1.4 Å, O₂ at 2.7 Å (the cut goes through a plane of O₂, and leaves it partly filled, with O)", "on_the_relaxed_bare_face": "each element's outermost atom lies at a depth of 0.0 Å for O, 1.1 Å for Ti and 1.1 Å for Sr", "hse06_gap_eV": 3.53, "r2scan_rvv10_gap_without_spin_orbit_coupling_eV": 2.43, "spin_orbit_coupling_included": true, "bare_ionisation_energy_eV": 6.52, "bare_electron_affinity_eV": 2.99}, "film": {"formula": "Cu2MgSiSe4", "space_group": "Pmn2_1", "lattice_lengths_A": [7.916, 6.763, 6.495], "face": "(010)", "cells_in_the_ending": 1, "outer_planes_before_relaxing": "Cu₂Se₂, MgSiSe at 1.1 Å, Se at 1.3 Å", "on_the_relaxed_bare_face": "each element's outermost atom lies at a depth of 0.0 Å for Se, 0.8 Å for Cu, 1.1 Å for Si and 1.3 Å for Mg", "note": "The lattice lengths are the unstrained crystal's, and the bare levels the strained film's.", "hse06_gap_eV": 2.12, "r2scan_rvv10_gap_without_spin_orbit_coupling_eV": 1.35, "spin_orbit_coupling_included": true, "bare_ionisation_energy_eV": 5.7, "bare_electron_affinity_eV": 3.58}, "fit": "2 cells of Cu₂MgSiSe₄(010) on 3 of Sr₂TiO₄(110), with [10-1] along [3-3-1], in 103.6 Å² and 275 atoms; the film is strained by +4.0% and −3.2% in the plane and −0.7% along its normal", "values": {"valence_offset_eV": 1.56, "conduction_offset_eV": 0.14, "work_of_separation_J_per_m2": 0.6, "shortest_distance_across_A": 1.97, "interface_dipole_eV": 0.74, "alignment": "between types I and II, as the two conduction edges are nearly level"}, "standard_errors": {}, "definitions": {"valence_offset_eV": "The film's valence edge less the substrate's.", "conduction_offset_eV": "The film's conduction edge less the substrate's.", "work_of_separation_J_per_m2": "The energy to part the interface into two relaxed slabs, with the film still strained.", "shortest_distance_across_A": "The shortest distance between an atom of the substrate and one of the film.", "interface_dipole_eV": "How far joining raises the film's levels against the substrate's, from where a common vacuum level puts them."}, "search": ["the learned potential PET-MAD, with D3's dispersion, relaxed 32 placings, and has a work of separation of 0.64 J/m² for this one", "Sr₂TiO₄ ends, before relaxing and in one cell of its face, in O, Sr₂TiO₂ at 1.4 Å, O₂ at 2.7 Å (the cut goes through a plane of O₂, and leaves it partly filled, with O)", "Cu₂MgSiSe₄ ends, before relaxing and in one cell of its face, in Cu₂Se₂, MgSiSe at 1.1 Å, Se at 1.3 Å"], "other_endings": [], "bonding": "shortest distance across 1.97 Å (Cu–O, the film's atom first); contacts within 1.17 times their covalent radii and 0.7 Å of both atoms' shortest: Cu–O 2.9 per nm² at 1.97–1.98 Å, Se–Sr 5.8 per nm² at 3.22–3.51 Å", "structure": {"cell_A": [[-8.233, -6.289, 0.0], [8.233, -6.289, 0.0], [0.0, 0.0, 60.48]], "symbols": "O Sr Sr Ti O O O O Sr Sr Ti O O O O Sr Sr Ti O O O O Sr Sr Ti O O O O Sr Sr Ti O O O O Sr Sr Ti O O O O Sr Sr Ti O O O O Sr Sr Ti O O O O Sr Sr Ti O O O O Sr Sr Ti O O O O Sr Sr Ti O O O O Sr Sr Ti O O O O Sr Sr Ti O O O O Sr Sr Ti O O O O Sr Sr Ti O O O O Sr Sr Ti O O O O Sr Sr Ti O O O O Sr Sr Ti O O O O Sr Sr Ti O O O O Sr Sr Ti O O O O Sr Sr Ti O O O Se Se Cu Cu Se Si Mg Se Se Mg Si Se Cu Cu Se Se Se Se Cu Cu Se Si Mg Se Se Mg Si Se Cu Cu Se Se Se Se Cu Cu Se Si Mg Se Se Mg Si Se Cu Cu Se Se Se Se Cu Cu Se Si Mg Se Se Mg Si Se Cu Cu Se Se Se Se Cu Cu Se Si Mg Se Se Mg Si Se Cu Cu Se Se Se Se Cu Cu Se Si Mg Se Se Mg Si Se Cu Cu Se Se Se Se Cu Cu Se Si Mg Se Se Mg Si Se Cu Cu Se Se Se Se Cu Cu Se Si Mg Se Se Mg Si Se Cu Cu Se Se", "substrate_atoms": 147, "positions_from_the_learned_potential_A": [[1.04, -6.29, 7.64], [5.42, -8.19, 8.78], [-0.07, -4.39, 8.77], [-3.02, -6.29, 8.7], [-2.59, -4.4, 8.7], [0.15, -1.89, 8.7], [-1.2, -6.29, 9.99], [1.52, -6.29, 10.25], [0.01, -1.82, 11.5], [-2.74, -4.47, 11.5], [-0.04, -6.29, 11.44], [0.03, -4.29, 11.45], [5.52, -8.29, 11.46], [1.36, -6.29, 12.89], [-1.39, -6.29, 12.81], [5.49, -8.12, 14.22], [0.0, -4.46, 14.22], [-2.74, -6.29, 14.22], [-2.74, -4.3, 14.22], [0.0, -1.99, 14.22], [-1.37, -6.29, 15.59], [1.37, -6.29, 15.59], [0.0, -1.83, 16.96], [-2.74, -4.46, 16.96], [0.0, -6.29, 16.96], [0.0, -4.3, 16.96], [5.49, -8.28, 16.96], [1.37, -6.29, 18.33], [-1.37, -6.29, 18.33], [5.49, -8.12, 19.7], [0.0, -4.46, 19.7], [-2.74, -6.29, 19.7], [-2.74, -4.3, 19.7], [0.0, -1.99, 19.7], [-1.39, -6.29, 21.13], [1.36, -6.29, 21.02], [0.02, -1.83, 22.42], [-2.74, -4.45, 22.38], [-0.01, -6.29, 22.45], [0.05, -4.29, 22.44], [5.51, -8.28, 22.42], [1.55, -6.28, 23.65], [-1.09, -6.29, 23.97], [5.44, -8.24, 25.07], [0.04, -4.35, 25.16], [-2.82, -6.29, 25.06], [-2.51, -4.39, 25.02], [0.13, -1.88, 25.13], [1.11, -6.29, 26.28], [6.53, -6.29, 7.64], [-5.55, -8.19, 8.78], [5.42, -4.39, 8.77], [2.47, -6.29, 8.7], [2.9, -4.4, 8.7], [-2.59, -8.18, 8.7], [4.29, -6.29, 9.99], [7.01, -6.29, 10.25], [-2.73, -8.11, 11.5], [2.75, -4.47, 11.5], [5.45, -6.29, 11.44], [5.52, -4.29, 11.45], [-5.46, -8.29, 11.46], [6.85, -6.29, 12.89], [4.1, -6.29, 12.81], [-5.49, -8.12, 14.22], [5.49, -4.46, 14.22], [2.74, -6.29, 14.22], [2.74, -4.3, 14.22], [-2.74, -8.28, 14.22], [4.12, -6.29, 15.59], [6.86, -6.29, 15.59], [-2.74, -8.12, 16.96], [2.74, -4.46, 16.96], [5.49, -6.29, 16.96], [5.49, -4.3, 16.96], [-5.49, -8.28, 16.96], [6.86, -6.29, 18.33], [4.12, -6.29, 18.33], [-5.49, -8.12, 19.7], [5.49, -4.46, 19.7], [2.74, -6.29, 19.7], [2.74, -4.3, 19.7], [-2.74, -8.28, 19.7], [4.1, -6.29, 21.12], [6.85, -6.29, 21.03], [-2.74, -8.13, 22.39], [2.76, -4.44, 22.42], [5.45, -6.28, 22.46], [5.52, -4.3, 22.42], [-5.47, -8.27, 22.47], [7.0, -6.29, 23.68], [4.32, -6.29, 23.94], [-5.46, -8.19, 25.27], [5.44, -4.37, 25.19], [2.56, -6.29, 25.15], [2.89, -4.39, 25.11], [-2.52, -8.21, 24.99], [6.52, -6.35, 26.34], [-4.45, -6.29, 7.64], [-0.07, -8.19, 8.78], [-5.56, -4.39, 8.77], [7.96, -6.29, 8.7], [0.15, -10.69, 8.7], [2.9, -8.18, 8.7], [-6.69, -6.29, 9.99], [-3.97, -6.29, 10.25], [2.75, -8.11, 11.5], [0.01, -10.76, 11.5], [-5.53, -6.29, 11.44], [-5.46, -4.29, 11.45], [0.03, -8.29, 11.46], [-4.13, -6.29, 12.89], [-6.87, -6.29, 12.81], [0.0, -8.12, 14.22], [-5.49, -4.46, 14.22], [0.0, 0.0, 14.22], [0.0, -10.59, 14.22], [2.74, -8.28, 14.22], [-6.86, -6.29, 15.59], [-4.12, -6.29, 15.59], [2.74, -8.12, 16.96], [0.0, -10.75, 16.96], [-5.49, -6.29, 16.96], [-5.49, -4.3, 16.96], [0.0, -8.28, 16.96], [-4.12, -6.29, 18.33], [-6.86, -6.29, 18.33], [0.0, -8.12, 19.7], [-5.49, -4.46, 19.7], [0.0, 0.0, 19.7], [0.0, -10.59, 19.7], [2.74, -8.28, 19.7], [-6.89, -6.29, 21.15], [-4.13, -6.29, 21.03], [2.76, -8.13, 22.41], [0.01, -10.75, 22.43], [-5.54, -6.28, 22.51], [-5.46, -4.31, 22.45], [0.05, -8.29, 22.44], [-3.96, -6.29, 23.67], [-6.64, -6.27, 24.03], [0.01, -8.24, 25.13], [-5.5, -4.39, 25.37], [7.98, -6.31, 25.2], [0.11, -10.72, 25.19], [2.88, -8.21, 25.08], [-4.08, -6.3, 26.38], [5.43, -6.12, 52.84], [0.92, -6.12, 52.83], [-3.02, -10.25, 52.01], [1.12, -3.96, 52.01], [-0.95, -9.1, 51.87], [7.29, -6.8, 51.68], [3.18, -6.61, 51.57], [3.17, -2.95, 51.45], [7.29, -6.15, 49.46], [-0.93, -9.86, 49.42], [3.18, -3.64, 49.26], [3.17, -5.91, 49.11], [-2.98, -6.77, 48.34], [-7.16, -6.79, 48.33], [-3.17, -9.16, 48.21], [1.31, -2.87, 48.2], [5.43, -6.0, 46.03], [0.94, -6.01, 46.03], [-3.05, -9.93, 45.9], [1.14, -3.64, 45.9], [-0.95, -9.04, 45.1], [7.3, -6.77, 44.94], [3.19, -6.69, 44.84], [3.16, -2.97, 44.78], [7.28, -6.12, 42.74], [-0.93, -9.84, 42.68], [3.18, -3.62, 42.58], [3.16, -5.9, 42.42], [-2.98, -6.77, 41.62], [-7.16, -6.79, 41.62], [-3.17, -9.16, 41.49], [1.31, -2.87, 41.48], [5.43, -6.0, 39.32], [0.94, -6.01, 39.31], [-3.05, -9.93, 39.19], [1.14, -3.64, 39.18], [-0.95, -9.04, 38.39], [7.3, -6.77, 38.22], [3.19, -6.69, 38.12], [3.16, -2.97, 38.06], [7.28, -6.12, 36.03], [-0.93, -9.84, 35.97], [3.18, -3.62, 35.86], [3.16, -5.9, 35.7], [-2.98, -6.77, 34.9], [-7.16, -6.79, 34.9], [-3.17, -9.16, 34.78], [1.31, -2.87, 34.77], [5.4, -6.0, 32.61], [0.91, -6.04, 32.53], [-3.03, -9.92, 32.47], [1.15, -3.67, 32.47], [-0.95, -9.04, 31.66], [7.28, -6.78, 31.56], [3.18, -6.61, 31.34], [3.17, -3.05, 31.35], [7.3, -6.15, 29.38], [-0.95, -9.88, 29.27], [3.22, -3.68, 29.13], [3.31, -5.95, 28.88], [-3.1, -6.72, 28.06], [-7.05, -6.97, 28.82], [-3.17, -9.17, 28.05], [1.32, -2.9, 28.07], [-2.8, -6.12, 52.84], [-7.31, -6.12, 52.83], [-3.02, -3.97, 52.01], [1.12, -10.25, 52.01], [-0.95, -2.81, 51.87], [-0.94, -6.8, 51.68], [-5.05, -6.61, 51.57], [3.17, -9.24, 51.45], [-0.95, -6.15, 49.46], [-0.93, -3.57, 49.42], [3.18, -9.93, 49.26], [-5.07, -5.91, 49.11], [5.26, -6.77, 48.34], [1.07, -6.79, 48.33], [-3.17, -2.87, 48.21], [1.31, -9.15, 48.2], [-2.81, -6.0, 46.03], [-7.29, -6.01, 46.03], [-3.05, -3.64, 45.9], [1.14, -9.92, 45.9], [-0.95, -2.75, 45.1], [-0.93, -6.77, 44.94], [-5.04, -6.69, 44.84], [3.16, -9.26, 44.78], [-0.95, -6.12, 42.74], [-0.93, -3.55, 42.68], [3.18, -9.91, 42.58], [-5.07, -5.9, 42.42], [5.26, -6.77, 41.62], [1.07, -6.79, 41.62], [-3.17, -2.87, 41.49], [1.31, -9.15, 41.48], [-2.81, -6.0, 39.32], [-7.29, -6.01, 39.31], [-3.05, -3.64, 39.19], [1.14, -9.92, 39.18], [-0.95, -2.75, 38.39], [-0.93, -6.77, 38.22], [-5.04, -6.69, 38.12], [3.16, -9.26, 38.06], [-0.95, -6.12, 36.03], [-0.93, -3.55, 35.97], [3.18, -9.91, 35.86], [-5.07, -5.9, 35.7], [5.26, -6.77, 34.9], [1.07, -6.79, 34.9], [-3.17, -2.87, 34.78], [1.31, -9.15, 34.77], [-2.79, -6.01, 32.59], [-7.33, -5.98, 32.65], [-3.06, -3.64, 32.47], [1.15, -9.9, 32.45], [-0.94, -2.76, 31.72], [-0.97, -6.77, 31.41], [-5.07, -6.76, 31.59], [3.17, -9.17, 31.43], [-0.99, -6.14, 29.16], [-0.97, -3.54, 29.3], [3.15, -9.87, 29.27], [-5.05, -5.86, 29.24], [5.41, -6.77, 27.96], [1.14, -6.8, 28.2], [-3.22, -2.9, 28.09], [1.3, -9.23, 28.1]], "relaxed_positions_A": [[1.04, -6.29, 7.64], [5.42, -8.19, 8.78], [-0.07, -4.39, 8.77], [-3.02, -6.29, 8.7], [-2.59, -4.4, 8.7], [0.15, -1.89, 8.7], [-1.2, -6.29, 9.99], [1.52, -6.29, 10.25], [0.01, -1.82, 11.5], [-2.74, -4.47, 11.5], [-0.04, -6.29, 11.44], [0.03, -4.29, 11.45], [5.52, -8.29, 11.46], [1.36, -6.29, 12.89], [-1.39, -6.29, 12.81], [5.49, -8.12, 14.22], [0.0, -4.46, 14.22], [-2.74, -6.29, 14.22], [-2.74, -4.3, 14.22], [0.0, -1.99, 14.22], [-1.37, -6.29, 15.59], [1.37, -6.29, 15.59], [0.0, -1.83, 16.96], [-2.74, -4.46, 16.96], [0.0, -6.29, 16.96], [0.0, -4.3, 16.96], [5.49, -8.28, 16.96], [1.37, -6.29, 18.33], [-1.37, -6.29, 18.33], [5.49, -8.12, 19.7], [0.0, -4.46, 19.7], [-2.74, -6.29, 19.7], [-2.74, -4.3, 19.7], [0.0, -1.99, 19.7], [-1.39, -6.29, 21.12], [1.36, -6.29, 21.02], [0.02, -1.83, 22.42], [-2.74, -4.45, 22.39], [-0.01, -6.29, 22.44], [0.05, -4.29, 22.43], [5.51, -8.28, 22.42], [1.55, -6.28, 23.64], [-1.09, -6.29, 23.96], [5.46, -8.24, 25.06], [0.05, -4.36, 25.14], [-2.82, -6.29, 25.07], [-2.52, -4.38, 25.0], [0.12, -1.9, 25.1], [1.12, -6.3, 26.26], [6.53, -6.29, 7.64], [-5.55, -8.19, 8.78], [5.42, -4.39, 8.77], [2.47, -6.29, 8.7], [2.9, -4.4, 8.7], [-2.59, -8.18, 8.7], [4.29, -6.29, 9.99], [7.01, -6.29, 10.25], [-2.73, -8.11, 11.5], [2.75, -4.47, 11.5], [5.45, -6.29, 11.44], [5.52, -4.29, 11.45], [-5.46, -8.29, 11.46], [6.85, -6.29, 12.89], [4.1, -6.29, 12.81], [-5.49, -8.12, 14.22], [5.49, -4.46, 14.22], [2.74, -6.29, 14.22], [2.74, -4.3, 14.22], [-2.74, -8.28, 14.22], [4.12, -6.29, 15.59], [6.86, -6.29, 15.59], [-2.74, -8.12, 16.96], [2.74, -4.46, 16.96], [5.49, -6.29, 16.96], [5.49, -4.3, 16.96], [-5.49, -8.28, 16.96], [6.86, -6.29, 18.33], [4.12, -6.29, 18.33], [-5.49, -8.12, 19.7], [5.49, -4.46, 19.7], [2.74, -6.29, 19.7], [2.74, -4.3, 19.7], [-2.74, -8.28, 19.7], [4.1, -6.29, 21.11], [6.85, -6.29, 21.03], [-2.74, -8.14, 22.39], [2.77, -4.44, 22.41], [5.46, -6.28, 22.45], [5.52, -4.3, 22.42], [-5.47, -8.28, 22.47], [7.0, -6.3, 23.67], [4.32, -6.29, 23.95], [-5.45, -8.19, 25.24], [5.46, -4.38, 25.17], [2.57, -6.3, 25.13], [2.89, -4.38, 25.08], [-2.53, -8.22, 24.98], [6.54, -6.35, 26.34], [-4.45, -6.29, 7.64], [-0.07, -8.19, 8.78], [-5.56, -4.39, 8.77], [7.96, -6.29, 8.7], [0.15, -10.69, 8.7], [2.9, -8.18, 8.7], [-6.69, -6.29, 9.99], [-3.97, -6.29, 10.25], [2.75, -8.11, 11.5], [0.01, -10.76, 11.5], [-5.53, -6.29, 11.44], [-5.46, -4.29, 11.45], [0.03, -8.29, 11.46], [-4.13, -6.29, 12.89], [-6.87, -6.29, 12.81], [0.0, -8.12, 14.22], [-5.49, -4.46, 14.22], [0.0, 0.0, 14.22], [0.0, -10.59, 14.22], [2.74, -8.28, 14.22], [-6.86, -6.29, 15.59], [-4.12, -6.29, 15.59], [2.74, -8.12, 16.96], [0.0, -10.75, 16.96], [-5.49, -6.29, 16.96], [-5.49, -4.3, 16.96], [0.0, -8.28, 16.96], [-4.12, -6.29, 18.33], [-6.86, -6.29, 18.33], [0.0, -8.12, 19.7], [-5.49, -4.46, 19.7], [0.0, 0.0, 19.7], [0.0, -10.59, 19.7], [2.74, -8.28, 19.7], [-6.89, -6.29, 21.14], [-4.13, -6.29, 21.04], [2.76, -8.14, 22.4], [0.02, -10.75, 22.43], [-5.53, -6.28, 22.5], [-5.47, -4.3, 22.45], [0.05, -8.29, 22.44], [-3.96, -6.29, 23.68], [-6.64, -6.28, 24.03], [0.03, -8.23, 25.11], [-5.47, -4.39, 25.32], [7.99, -6.31, 25.18], [0.1, -10.71, 25.15], [2.88, -8.21, 25.05], [-4.11, -6.3, 26.36], [5.42, -6.12, 52.85], [0.91, -6.12, 52.85], [-3.03, -10.25, 52.03], [1.11, -3.96, 52.02], [-0.96, -9.09, 51.88], [7.28, -6.79, 51.7], [3.17, -6.61, 51.59], [3.16, -2.95, 51.47], [7.27, -6.14, 49.48], [-0.94, -9.86, 49.43], [3.17, -3.63, 49.28], [3.15, -5.91, 49.12], [-2.99, -6.77, 48.35], [-7.18, -6.78, 48.35], [-3.18, -9.15, 48.22], [1.3, -2.86, 48.21], [5.41, -6.0, 46.05], [0.93, -6.01, 46.04], [-3.06, -9.92, 45.92], [1.13, -3.63, 45.91], [-0.97, -9.04, 45.12], [7.29, -6.76, 44.95], [3.18, -6.69, 44.85], [3.15, -2.97, 44.79], [7.27, -6.11, 42.76], [-0.94, -9.84, 42.7], [3.17, -3.62, 42.59], [3.15, -5.9, 42.43], [-2.99, -6.77, 41.63], [-7.18, -6.78, 41.63], [-3.18, -9.15, 41.51], [1.3, -2.86, 41.5], [5.41, -6.0, 39.33], [0.93, -6.01, 39.33], [-3.06, -9.92, 39.2], [1.13, -3.63, 39.19], [-0.97, -9.04, 38.4], [7.29, -6.76, 38.24], [3.18, -6.69, 38.14], [3.15, -2.97, 38.07], [7.27, -6.11, 36.04], [-0.94, -9.84, 35.98], [3.17, -3.62, 35.88], [3.15, -5.9, 35.72], [-2.99, -6.77, 34.92], [-7.18, -6.78, 34.91], [-3.18, -9.15, 34.79], [1.3, -2.86, 34.78], [5.39, -6.0, 32.63], [0.9, -6.03, 32.55], [-3.03, -9.92, 32.49], [1.13, -3.66, 32.49], [-0.96, -9.03, 31.68], [7.28, -6.77, 31.58], [3.17, -6.6, 31.34], [3.16, -3.07, 31.35], [7.29, -6.14, 29.39], [-0.96, -9.86, 29.28], [3.23, -3.67, 29.12], [3.32, -5.94, 28.87], [-3.09, -6.63, 28.02], [-7.06, -6.98, 28.84], [-3.17, -9.13, 28.05], [1.31, -2.89, 28.06], [-2.82, -6.12, 52.85], [-7.32, -6.12, 52.85], [-3.03, -3.96, 52.03], [1.11, -10.25, 52.02], [-0.96, -2.8, 51.88], [-0.95, -6.79, 51.7], [-5.07, -6.61, 51.59], [3.16, -9.23, 51.47], [-0.96, -6.14, 49.48], [-0.94, -3.57, 49.43], [3.17, -9.92, 49.28], [-5.08, -5.91, 49.12], [5.25, -6.77, 48.35], [1.06, -6.78, 48.35], [-3.18, -2.86, 48.22], [1.3, -9.15, 48.21], [-2.82, -6.0, 46.05], [-7.3, -6.01, 46.04], [-3.06, -3.63, 45.92], [1.13, -9.92, 45.91], [-0.97, -2.75, 45.12], [-0.95, -6.76, 44.95], [-5.05, -6.69, 44.85], [3.15, -9.25, 44.79], [-0.96, -6.11, 42.76], [-0.94, -3.55, 42.7], [3.17, -9.91, 42.59], [-5.08, -5.9, 42.43], [5.25, -6.77, 41.63], [1.06, -6.78, 41.63], [-3.18, -2.86, 41.51], [1.3, -9.15, 41.5], [-2.82, -6.0, 39.33], [-7.3, -6.01, 39.33], [-3.06, -3.63, 39.2], [1.13, -9.92, 39.19], [-0.97, -2.75, 38.4], [-0.95, -6.76, 38.24], [-5.05, -6.69, 38.14], [3.15, -9.25, 38.07], [-0.96, -6.11, 36.04], [-0.94, -3.55, 35.98], [3.17, -9.91, 35.88], [-5.08, -5.9, 35.72], [5.25, -6.77, 34.92], [1.06, -6.78, 34.91], [-3.18, -2.86, 34.79], [1.3, -9.15, 34.78], [-2.8, -6.0, 32.61], [-7.33, -5.98, 32.66], [-3.06, -3.64, 32.49], [1.13, -9.9, 32.48], [-0.95, -2.76, 31.73], [-0.98, -6.76, 31.43], [-5.07, -6.79, 31.62], [3.16, -9.17, 31.45], [-0.98, -6.14, 29.17], [-0.98, -3.53, 29.3], [3.14, -9.88, 29.28], [-5.04, -5.88, 29.26], [5.42, -6.76, 27.92], [1.15, -6.82, 28.16], [-3.24, -2.9, 28.1], [1.29, -9.24, 28.1]], "largest_force_eV_per_A": 0.055}, "notes_on_the_results": {"warnings": ["Sr₂TiO₄'s bare levels, and so the dipole, are those of its partly filled plane, and may be far from a real surface's. So may the line-up, where the crystals hardly bond."]}, "run_times": ["structure search with the learned potential PET-MAD and D3 (275 atoms): 436 s on 16 vCPUs (AMD EPYC).", "r²SCAN+rVV10 potentials and edges of a bulk crystal in our DFT code, 2 runs (7 to 16 atoms): 4 to 14 s each on 16 vCPUs (AMD EPYC).", "HSE06 band edges of a bulk crystal in our DFT code, 2 runs (7 to 16 atoms): 5 to 12 s each on 16 vCPUs (AMD EPYC, Intel Xeon).", "r²SCAN+rVV10 relaxation of a slab in our DFT code, 3 runs (128 to 275 atoms): 111 to 1,226 s each on 16 vCPUs (AMD EPYC, Intel Xeon).", "r²SCAN+rVV10 single point of a slab in our DFT code, 3 runs (128 to 275 atoms): 58 to 447 s each on 16 vCPUs (AMD EPYC, Intel Xeon)."]}